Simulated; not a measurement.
{"reaction": "SiH3N(CH3)2 + CH3 → SiH2N(CH3)2 + CH4", "what": "Abstraction in the gas: CH3 takes H from Si.", "about": "One reaction of two uncharged molecules in the gas. The first is a precursor for atomic layer or chemical vapour deposition, a fragment of one or the product of its earlier exchanges, and the other a co-reactant, etchant, by-product or radical that it may meet. Such reactions run where doses overlap, and are only analogues of those on a surface. The reaction was listed by rule, so the same pair may react faster in another way, and its molecules may never have been made. Each is taken as a monomer, though some, such as BH3 and many of Al's, dimerise. Formulas show which atoms are joined, and no multiple bonds.", "method": {"program": "PySCF 2.15.1, in Gaussian basis sets with density fitting. Elements beyond Kr have scalar-relativistic core potentials, and lighter ones no relativity.", "search": "The learned potential OrbMol-v2 searched each molecule's shapes, conformers and spins. It sought the path from random guesses with the bonds half made, and by drawing the free molecules together, and followed each saddle down on both sides. Isomers of one complex are taken to interconvert freely.", "structures": "The lowest few forms of each molecule and the lowest path's saddles were relaxed in ωB97X-D3(BJ), in def2-TZVP with def2-SVP on C and H. So were that path's intermediates, and the reactants' complex and the deepest one where the potential binds them by over 34 kJ/mol, in one whole spin. That functional also gave the harmonic vibrations (by finite differences), the dipoles, the Mayer bond orders and the Hirshfeld charges, whose free atoms are spherical, spin-restricted Hartree–Fock ones.", "energies": "Single points on those structures in def2-TZVPD, with no counterpoise correction. ωB97M-V is the main method, and each molecule has the spin that is lowest in it. Open shells are unrestricted, and so is a singlet saddle, pair's complex or molecule with a partly filled d shell, where ωB97X-D3(BJ) finds that lower. Those states were tested for stability only in that functional, from which the others start. The d⁰ molecules of Cr, Ru and Os were tested too, unless a doubt says otherwise, but are taken as open shells only where all four functionals prefer that by 8 kJ/mol or more, since exact exchange favours it. Other singlet molecules are restricted and untested. r²SCAN has no exact exchange, and usually puts barriers too low. Spin–orbit coupling is left out, but for the levels of free O, OH and halogen atoms, which are from separate first-order PBE0 runs in our DFT code.", "CCSD(T)": "On restricted Hartree–Fock orbitals with a frozen core, in def2-TZVPP, plus MP2's change on going to def2-QZVPP. It isn't extrapolated to a complete basis. Transition metals' outer s and p shells, and the d shells of Ga to Br and In to I, are correlated in these valence bases with no counterpoise correction, which overbinds their saddles and complexes (by up to 26 kJ/mol, or 39%, in a few tests in MP2).", "thermal_terms": "Ideal gases at 1 bar, of rigid rotors with unscaled harmonic vibrations, each in one conformer. The entropy of modes under about 100 cm⁻¹ is damped by Grimme's formula. All the methods share these terms.", "rates": "Transition-state theory from the free reactants over each saddle, with Eckart's tunnelling. That is in series with their meeting, as hard spheres 5 Å across, and with the products' parting, by detailed balance with such a meeting (or for a single product, with its falling apart at kT/h). They're forward rates, in the limit of high pressure, with any complex in a steady state. An error of 10 kJ/mol changes one eightfold at 300 °C. The shared entropies' error can be tenfold too, and isn't in the spread."}, "known_errors": ["Against measurements on small molecules, ωB97M-V missed three of our five marks. Its reaction enthalpies are off by 7 kJ/mol on average (8%) in 27 cases with no transition metal, which passed, and by 20 (24%) in 14 with one, which missed. Its 16 rates of abstraction are off threefold on average, which passed. Its 12 other rates are off twentyfold, and their changes between like cases by 106%, which missed. The worst are its only two of transition metals: Ti(NMe2)4 with NH3 is ten million times too slow, for no known reason, and Fe(CO)4 with H2, which changes spin, 20,000 times too fast. Its 20 activation energies are off by 7 kJ/mol (42%), which missed. In that order CCSD(T), which lacks that Ti case, is off by 6%, 16%, elevenfold, eightfold and 21%. Four more cases have no calculated rate. Nearly all the rates are of silanes and germanes, and none is of Mo, W, Ru, Rh or Ir, nor of an exchange between centres, a silylation, an addition to an oxo or a transfer of O.", "In 47 random cases with a rate, most of them small, a separate search from other random starts gave one over ten times higher in 1 (2%), by 300,000 times, and over ten times lower in 2.", "DFT refines only the potential's lowest saddle for a stage, unless that fails. "], "molecules": {"SiH3N(CH3)2": {"spin": "singlet", "reacting_bonds": ["Si–H 1.49 Å, order 0.95"], "charges_e": ["Si +0.34"], "dipole_D": 1.06, "symmetry_number": 1}, "CH3": {"spin": "doublet", "dipole_D": 0.0, "symmetry_number": 6}, "SiH2N(CH3)2": {"spin": "doublet", "dipole_D": 1.64, "symmetry_number": 1}, "CH4": {"spin": "singlet", "reacting_bonds": ["C–H 1.10 Å, order 1.00"], "dipole_D": 0.0, "symmetry_number": 12}}, "reaction_enthalpy_at_298_K_kJ_mol": {"ωB97M-V": -63.9, "PW6B95-D3(BJ)": -75.0, "PBE0-D3(BJ)": -74.1, "r²SCAN-D4": -67.2, "CCSD(T)": -63.0, "range": "12.0 kJ/mol, 17% of their mean size", "signs": "agree"}, "of_which_zero_point_kJ_mol": 14.7, "reaction_entropy_at_298_K_J_mol_K": -8.9, "ωB97M-V_reaction_free_energy_at_1_bar_kJ_mol": {"100 °C": -60.7, "200 °C": -59.7, "300 °C": -58.5, "400 °C": -57.2}, "paths": [{"whole_spin": "doublet", "tries": 184, "path": "The lowest found. A lower one may exist.", "stages": [{"saddle_between": "the reactants' complex and the products' complex, by descents on the potential, whose saddle is like this one", "imaginary_mode_cm-1": "1042i", "enthalpy_over_the_free_reactants_at_298_K_kJ_mol": {"ωB97M-V": 31.5, "PW6B95-D3(BJ)": 19.0, "PBE0-D3(BJ)": 14.3, "r²SCAN-D4": 17.4, "CCSD(T)": 34.8, "range": "20.5 kJ/mol, 88% of their mean size", "signs": "agree"}, "of_which_zero_point_kJ_mol": 0.4, "entropy_at_298_K_J_mol_K": -123.9, "parting": ["Si–H 1.62 Å, order 0.70"], "forming": ["C–H 1.60 Å, order 0.30"], "charge_on_the_first_reactants_atoms_e": 0.04, "spin_on_them": 0.35, "structure_Å": "C 0.00 0.00 0.00; H 0.47 0.92 -0.41; H -0.53 0.28 0.93; H 0.81 -0.70 0.27; N -0.92 -0.63 -0.93; C -0.29 -1.06 -2.17; H 0.52 -1.79 -1.95; H -1.03 -1.56 -2.81; H 0.15 -0.23 -2.74; Si -2.60 -0.25 -0.89; H -3.03 -0.24 0.54; H -3.32 -1.31 -1.65; H -3.00 1.17 -1.54; C -3.39 2.59 -2.18; H -4.12 2.31 -2.95; H -3.78 3.14 -1.32; H -2.42 2.94 -2.57"}]}], "rates": {"°C": [100, 200, 300, 400], "log10_rate_constant_cm3_per_molecule_and_s": {"ωB97M-V": [-17.1, -16.2, -15.6, -15.1], "PW6B95-D3(BJ)": [-15.3, -14.8, -14.4, -14.1], "PBE0-D3(BJ)": [-14.7, -14.3, -14.0, -13.8], "r²SCAN-D4": [-15.1, -14.6, -14.3, -14.0], "CCSD(T)": [-17.5, -16.6, -15.9, -15.3], "range": [2.8, 2.3, 1.9, 1.5]}, "ωB97M-V_log10_chance_per_collision": [-7.9, -7.0, -6.4, -6.0], "ωB97M-V_limited_at_300_°C_by": "a saddle", "ωB97M-V_tunnelling_factor_at_the_highest_saddle": [2.1, 1.6, 1.4, 1.2]}, "run_times": ["search over shapes, conformers and spins, with the learned potential OrbMol-v2, 4 runs (4 to 13 atoms): 9 to 23 s each on 4 vCPUs (AMD EPYC, Intel Xeon).", "ωB97X-D3(BJ) relaxations and vibrations, and single points in four functionals, in PySCF, 4 runs (4 to 13 atoms): 15 to 444 s each on 4 vCPUs (AMD EPYC).", "search for a reaction's path, with the learned potential OrbMol-v2, 2 runs (17 atoms): 211 to 222 s each on 16 vCPUs (Intel Xeon).", "ωB97X-D3(BJ) saddle search and vibrations, and single points in four functionals, in PySCF (17 atoms): 545 s on 8 vCPUs (AMD EPYC).", "CCSD(T) in a triple-zeta basis, and MP2 in that and a quadruple-zeta one, in PySCF (17 atoms): 5,456 s on 16 vCPUs (AMD EPYC).", "CCSD(T) in a triple-zeta basis, and MP2 in that and a quadruple-zeta one, in PySCF, 2 runs (12 to 13 atoms): 349 to 1,318 s each on 8 vCPUs (AMD EPYC, Intel Xeon).", "CCSD(T) in a triple-zeta basis, and MP2 in that and a quadruple-zeta one, in PySCF, 2 runs (4 to 5 atoms): 7 to 11 s each on 4 vCPUs (AMD EPYC)."]}